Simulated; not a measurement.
{"material": "Fm-3m LaN(100) on I4₁/amd TiO₂(112)", "family": "junctions of semiconductors and insulators", "design": {"substrate": "TiO2 I4_1/amd", "film": "LaN", "fit": 1}, "method": "One abrupt interface between two stoichiometric slabs in vacuum, at 0 K, with the film strained to the substrate. Indices are on the axes of each space group's standard setting. Each crystal was relaxed beforehand in r²SCAN+rVV10 in VASP. The learned potential PET-MAD ranked its faces and endings, and with D3 chose the arrangement, and but for magnetic metals and some other magnets set the film's thinning and inner displacements and each slab's far face, which DFT holds as they are. r²SCAN+rVV10 in our DFT code (PAW, 480 eV, dipole correction) relaxed up to 6 Å on each side of the interface, and the same atoms of each slab alone, for up to three pairs of endings. The values are those of the pair with the highest work of separation less the cost of its two cuts, which is the potential's less what the bare slabs gain in DFT. Band edges are those of the unstrained bulk crystals in HSE06, plus any spin–orbit shift from r²SCAN in VASP, lined up by the atoms' potentials in each slab's middle, and followed to the interface along any field there.", "check_against_measurements": {"summary": "The valence offsets were compared with published measurements on 103 pairs, whatever face was measured, and the conduction offsets on 40, many of them derived from measured gaps. They were 0.91 and 0.93 eV off (root mean square). Half of the valence offsets were within 0.38 eV, but 19 missed by over 1 eV, and the worst by 3.9 eV. Sorted afterwards, those with a face that is said to be made neutral by a partly filled plane, or with a warning of a field, did no better than predicting no change, and those with a gap of over 6 eV were about 1.2 eV off. The work and the dipole are unchecked. About a fifth of the library was added after this comparison: most of its magnets, ordered alloys and semimetals, every crystal of over 24 atoms, and those with Pr, Nd or a noble gas.", "properties": {"valence offset": {"bar": "missed, with a mean error in a change of 0.92 eV, against a bar of 0.35 and 1.76 for predicting no change", "least_change_taken_as_resolved": "0.95 eV"}, "conduction offset": {"bar": "missed, with a mean error in a change of 0.70 eV, against a bar of 0.35 and 1.42 for predicting no change", "least_change_taken_as_resolved": "0.95 eV"}}}, "known_limit": "Our DFT code often warns that a k-mesh, which is shifted off Γ, lacks the crystal's symmetry. For 107 bulk crystals with that warning, the HSE06 gaps were within 0.1 eV of VASP's. Its effect on the slabs is untested.", "warnings": ["Nothing tests how far the two crystals would react in time, or whether this interface could be grown. Other faces, endings or oxygen contents can give very different values."], "caution": "Some of these results are doubtful; see the notes after them.", "substrate": {"formula": "TiO2", "space_group": "I4_1/amd", "lattice_lengths_A": [3.785, 3.785, 9.516], "face": "(112)", "cells_in_the_ending": 1, "outer_planes_before_relaxing": "O₂, Ti₂ at 1.0 Å, O₂ at 1.9 Å, O₂ at 2.3 Å", "on_the_relaxed_bare_face": "each element's outermost atom lies at a depth of 0.0 Å for O and 1.0 Å for Ti", "hse06_gap_eV": 3.59, "r2scan_rvv10_gap_without_spin_orbit_coupling_eV": 2.48, "spin_orbit_coupling_included": false, "bare_ionisation_energy_eV": 8.77, "bare_electron_affinity_eV": 5.17}, "film": {"formula": "LaN", "space_group": "Fm-3m", "lattice_lengths_A": [5.29, 5.29, 5.29], "face": "(100)", "cells_in_the_ending": 1, "outer_planes_before_relaxing": "LaN, LaN at 2.6 Å", "on_the_relaxed_bare_face": "each element's outermost atom lies at a depth of 0.0 Å for La and 0.1 Å for N", "note": "The lattice lengths are the unstrained crystal's, and the bare levels the strained film's.", "hse06_gap_eV": 0.64, "r2scan_rvv10_gap_without_spin_orbit_coupling_eV": 0.13, "spin_orbit_coupling_included": true, "bare_ionisation_energy_eV": 3.59, "bare_electron_affinity_eV": 2.95}, "fit": "2 cells of LaN(100) on 1 of TiO₂(112), with [010] along [1-10], in 29.2 Å² and 84 atoms; the film is strained by +3.2% and +1.2% in the plane and −1.0% along its normal", "values": {"valence_offset_eV": 3.05, "conduction_offset_eV": 0.1, "work_of_separation_J_per_m2": 1.09, "shortest_distance_across_A": 2.52, "interface_dipole_eV": -2.13, "alignment": "between types I and II, as the two conduction edges are nearly level"}, "standard_errors": {"valence_offset_eV": 0.2, "conduction_offset_eV": 0.2, "interface_dipole_eV": 0.2}, "definitions": {"valence_offset_eV": "The film's valence edge less the substrate's.", "conduction_offset_eV": "The film's conduction edge less the substrate's.", "work_of_separation_J_per_m2": "The energy to part the interface into two relaxed slabs, with the film still strained.", "shortest_distance_across_A": "The shortest distance between an atom of the substrate and one of the film.", "interface_dipole_eV": "How far joining raises the film's levels against the substrate's, from where a common vacuum level puts them.", "standard_errors": "Rough allowances for tied endings, a field in a slab, charge in r²SCAN's bands or a semimetal's gap on the k-mesh. They aren't statistical, and leave out the method's own error."}, "search": ["the learned potential PET-MAD, with D3's dispersion, relaxed 32 placings, and has a work of separation of 1.27 J/m² for this one", "TiO₂ ends, before relaxing and in one cell of its face, in O₂, Ti₂ at 1.0 Å, O₂ at 1.9 Å, O₂ at 2.3 Å", "LaN ends, before relaxing and in one cell of its face, in LaN, LaN at 2.6 Å"], "other_endings": [], "bonding": "shortest distance across 2.52 Å (La–O, the film's atom first); contacts within 1.17 times their covalent radii and 0.7 Å of both atoms' shortest: La–O 6.8 per nm² at 2.52 Å", "structure": {"cell_A": [[5.353, 0.0, 0.0], [0.0, 5.459, 0.0], [0.0, 0.0, 56.0]], "symbols": "O O Ti Ti O O O O Ti Ti O O O O Ti Ti O O O O Ti Ti O O O O Ti Ti O O O O Ti Ti O O O O Ti Ti O O O O Ti Ti O O La N La N La N La N La N La N La N La N La N La N La N La N La N La N La N La N La N La N", "substrate_atoms": 48, "positions_from_the_learned_potential_A": [[4.09, 4.95, 7.52], [5.28, 2.22, 7.52], [4.23, 1.0, 8.5], [5.14, 3.73, 8.5], [0.07, 0.15, 9.5], [3.95, 2.88, 9.5], [1.33, 3.52, 9.76], [2.68, 0.79, 9.76], [1.42, 5.18, 10.78], [2.59, 2.45, 10.79], [2.69, 4.19, 11.75], [1.33, 1.46, 11.75], [3.99, 2.12, 12.14], [0.02, 4.85, 12.14], [4.01, 3.83, 13.1], [5.35, 1.1, 13.1], [5.35, 2.83, 14.07], [4.01, 0.1, 14.07], [1.34, 0.79, 14.46], [2.68, 3.52, 14.46], [1.34, 2.52, 15.43], [2.68, 5.25, 15.43], [2.68, 1.52, 16.4], [1.34, 4.25, 16.4], [4.01, 4.94, 16.79], [5.35, 2.21, 16.79], [4.01, 1.21, 17.76], [5.35, 3.94, 17.76], [5.35, 0.21, 18.74], [4.01, 2.94, 18.74], [1.34, 3.62, 19.12], [2.68, 0.9, 19.12], [1.34, 5.35, 20.1], [2.68, 2.62, 20.1], [2.72, 4.34, 21.08], [1.29, 1.62, 21.08], [3.98, 2.23, 21.5], [0.03, 4.96, 21.49], [4.07, 3.99, 22.41], [5.3, 1.26, 22.41], [5.28, 2.89, 23.54], [4.1, 0.16, 23.53], [1.36, 0.88, 23.68], [2.65, 3.61, 23.68], [1.47, 2.76, 24.69], [2.55, 0.04, 24.69], [2.59, 1.58, 25.71], [1.43, 4.31, 25.71], [3.35, 2.56, 48.48], [3.35, 5.28, 48.4], [3.35, 5.29, 46.0], [3.35, 2.57, 46.08], [3.35, 2.56, 43.43], [3.35, 5.29, 43.43], [3.35, 5.29, 40.82], [3.35, 2.56, 40.82], [3.35, 2.56, 38.2], [3.35, 5.29, 38.2], [3.35, 5.29, 35.58], [3.35, 2.56, 35.58], [3.35, 2.56, 32.96], [3.35, 5.29, 32.96], [3.34, 5.32, 30.4], [3.31, 2.55, 30.43], [3.41, 2.64, 27.85], [3.55, 5.06, 28.03], [0.68, 5.29, 48.48], [0.68, 2.55, 48.4], [0.68, 2.56, 46.0], [0.67, 5.3, 46.08], [0.67, 5.29, 43.43], [0.67, 2.56, 43.43], [0.67, 2.56, 40.82], [0.67, 5.29, 40.82], [0.67, 5.29, 38.2], [0.67, 2.56, 38.2], [0.67, 2.56, 35.58], [0.67, 5.29, 35.58], [0.67, 5.29, 32.96], [0.67, 2.56, 32.96], [0.69, 2.59, 30.4], [0.72, 5.29, 30.43], [0.61, 5.37, 27.85], [0.47, 2.34, 28.03]], "relaxed_positions_A": [[4.09, 4.95, 7.52], [5.28, 2.22, 7.52], [4.23, 1.0, 8.5], [5.14, 3.73, 8.5], [0.07, 0.15, 9.5], [3.95, 2.88, 9.5], [1.33, 3.52, 9.76], [2.68, 0.79, 9.76], [1.42, 5.18, 10.78], [2.59, 2.45, 10.79], [2.69, 4.19, 11.75], [1.33, 1.46, 11.75], [3.99, 2.12, 12.14], [0.02, 4.85, 12.14], [4.01, 3.83, 13.1], [5.35, 1.1, 13.1], [5.35, 2.83, 14.07], [4.01, 0.1, 14.07], [1.34, 0.79, 14.46], [2.68, 3.52, 14.46], [1.34, 2.52, 15.43], [2.68, 5.25, 15.43], [2.68, 1.52, 16.4], [1.34, 4.25, 16.4], [4.01, 4.94, 16.79], [5.35, 2.21, 16.79], [4.01, 1.21, 17.76], [5.35, 3.94, 17.76], [5.35, 0.21, 18.74], [4.01, 2.94, 18.74], [1.34, 3.62, 19.12], [2.68, 0.9, 19.12], [1.34, 5.35, 20.1], [2.68, 2.62, 20.1], [2.71, 4.34, 21.08], [1.31, 1.61, 21.08], [4.0, 2.25, 21.48], [0.02, 4.98, 21.48], [4.05, 3.99, 22.41], [5.32, 1.26, 22.41], [5.27, 2.9, 23.54], [4.1, 0.17, 23.54], [1.37, 0.89, 23.69], [2.65, 3.62, 23.69], [1.45, 2.77, 24.69], [2.57, 0.04, 24.69], [2.56, 1.59, 25.71], [1.45, 4.32, 25.71], [3.35, 2.63, 48.49], [3.35, 5.35, 48.4], [3.35, 5.36, 46.0], [3.35, 2.64, 46.08], [3.35, 2.64, 43.44], [3.35, 5.37, 43.44], [3.35, 5.37, 40.82], [3.35, 2.64, 40.82], [3.35, 2.64, 38.2], [3.35, 5.37, 38.2], [3.35, 5.37, 35.58], [3.35, 2.64, 35.58], [3.35, 2.64, 32.97], [3.35, 5.37, 32.97], [3.34, 5.43, 30.36], [3.3, 2.55, 30.4], [3.4, 2.7, 27.81], [3.56, 5.1, 28.0], [0.67, 5.36, 48.49], [0.67, 2.62, 48.4], [0.67, 2.64, 46.0], [0.67, 5.37, 46.08], [0.67, 5.37, 43.44], [0.67, 2.64, 43.44], [0.67, 2.64, 40.82], [0.67, 5.37, 40.82], [0.67, 5.37, 38.2], [0.67, 2.64, 38.2], [0.67, 2.64, 35.58], [0.67, 5.37, 35.58], [0.67, 5.37, 32.97], [0.67, 2.64, 32.97], [0.68, 2.7, 30.36], [0.72, 5.28, 30.4], [0.62, 5.43, 27.81], [0.46, 2.37, 28.0]], "largest_force_eV_per_A": 0.024}, "notes_on_the_results": {"warnings": ["The slab of TiO₂ carries a field, by which its levels are put 0.25 eV lower at the interface than in its middle. The values are less sure for that.", "The slab of LaN carries a field, by which its levels are put 0.29 eV higher at the interface than in its middle. The values are less sure for that.", "In r²SCAN's narrower gaps the two crystals' bands overlap, so charge that passes between them may make the offsets too small."]}, "run_times": ["structure search with the learned potential PET-MAD and D3 (84 atoms): 193 s on 16 vCPUs (AMD EPYC).", "r²SCAN+rVV10 potentials and edges of a bulk crystal in our DFT code, 2 runs (2 to 6 atoms): 3 to 7 s each on 16 vCPUs (AMD EPYC, Intel Xeon).", "HSE06 band edges of a bulk crystal in our DFT code, 2 runs (2 to 6 atoms): 4 to 8 s each on 16 vCPUs (AMD EPYC).", "r²SCAN+rVV10 relaxation of a slab in our DFT code, 3 runs (36 to 84 atoms): 51 to 401 s each on 16 vCPUs (Intel Xeon).", "r²SCAN+rVV10 single point of a slab in our DFT code, 3 runs (36 to 84 atoms): 30 to 91 s each on 16 vCPUs (Intel Xeon)."]}